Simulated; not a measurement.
{"property": "local vibrational modes of a defect", "host": "silicon", "formula": "Si", "defect": "a vacancy of Si paired with an interstitial H", "symbol": "v_Si–H_i", "charge": "+1", "space_group_of_the_host": "Fd-3m", "series": ["Local modes of an interstitial H paired with another defect, in silicon", "Local modes of v_Si–H_i in silicon, by charge", "Local modes of v_Si–H_i(+1) across hosts"], "method": "Every value is calculated by DFT, and not measured, in the plane-wave PAW program VASP 6.6.1, and is in the meta-GGA r²SCAN unless it's under another method's name. The cell has 216 sites, on the lattice of r²SCAN in our DFT code, with one mean-value k-point, a cutoff of 500 eV and the PAW files H_GW and Si. Its charge has a uniform background, and its forces no correction for that. Each run began with a rough one in PBEsol, from neutral atoms, whose mismatch in charge can set off a BRMIX warning there. The form and spin that it starts from were the lowest at this charge in HSE06, in a search of many sites, shapes and spins in our DFT code, on an earlier build, in which this charge is stable for some Fermi levels. That leaves out states whose carrier spreads into the host's bands. Such a search misses a lower form in about 4% of cases. r²SCAN relaxed that start, and moved the light atom (H#1) by ±0.02 Å along three axes. The other force constants began as the perfect supercell's in r²SCAN, with guessed springs for new bonds. Those that a local mode needs were then calculated, by further moves along it, until at least 95% of it lay along calculated moves. That analysis is by our own code. To compare methods, r²SCAN, the screened hybrid HSE06 and the GGAs PBEsol and RPBE were each set to relax the defect in a cell of 64 sites with one k-point, and to move it there along the highest of those modes, up to three (only the highest of a degenerate set), allowing for a small change in their shape. All keep that one lattice. Each method's own would change its values. A stretch's anharmonic levels solve Schrödinger's equation on r²SCAN's curve along that mode alone. That leaves out its coupling to bends, rotation and the neighbours' own motion, which matters most for H between two atoms or in a strong hydrogen bond. There is no dispersion term, spin–orbit coupling, temperature or zero-point expansion of the lattice.", "lab_check": "For modes of H, r²SCAN passed a check against 43 measured lines, mostly stretches, in Si, Ge, III–V and II–VI compounds and oxides. Taking the anharmonic fundamental where one is given, it was 3.3% off on average and 12% at worst, and its changes between defects in one host were 15% off, with the right sign in all 61 that were over 3%. Ten of those stretches have only a harmonic value, which was 5% too high on average. With the same anharmonic shifts, HSE06 was about 4% off (mostly too high), PBEsol 6% (mostly too low) and RPBE 3%. Over both H and heavier atoms, 45 isotope shifts were 4.6% off. Most of the measured lines were read in abstracts, reviews and tables, and no mode in a gap of the host's bands was among them.", "known_error": "In four defects in silicon, a 2×2×2 k-mesh changed the local modes in this cell by at most 1.3%. But it changed the two of H beside Pt by 6% and 25%, and H beside Ag didn't converge on it, so a defect with a deep level and a soft bond can be much further off. Harder PAW files at 950 eV changed 115 defects' modes by 0.5% on average and 7% at most. Moving every atom changed three defects' by at most 0.2%. A mode near a band's edge can count as local in one cell and not in another, and one can be missed if it's weakly localised, above all in a gap, or if it lies mostly on a displaced neighbour. Under 1,000 cm⁻¹ HSE06's values, which come from its forces, are now and then rough. ", "definitions": "A local mode here lies outside the perfect crystal's phonon bands (over 1% above their top, or in a gap and 2.5% clear of them), and has at least 30% of its kinetic energy on the light atoms and their neighbours. The defect's other atoms may have modes of their own, which are given apart, and only where they were calculated and lie over 2% above the bands. The point group is that of the atoms within about 3 Å of the defect, to 0.05 Å. Modes that it makes degenerate are given as one, at their mean, since the cell's shape and its k-points can split them, and can lower the point group too. Wavenumbers are harmonic unless they're called anharmonic, and are for each element's commonest isotope. Whether a mode shows in infrared absorption or Raman scattering isn't calculated. A light atom's force constants and own wavenumbers are with every other atom held, along its three principal axes, and aren't lines of a spectrum. Its quartiles are those of the wavenumbers among which its kinetic energy along that axis is shared once all atoms move. Inside the host's bands these are rough, since they rest mostly on the perfect crystal's force constants, and are no sharp lines. A small v is a vacancy.", "structure_in_r²SCAN": {"shape": "One H lies between the sites, with 1 Si at 1.48 Å. A 4-fold site of Si is empty, 1.04 Å from the H.", "point_group": "C3v", "atoms_Å": {"H#1": "0.000 0.000 0.000", "Si#2": "-0.855 -0.854 0.855"}, "largest_force_left_eV/Å": 0.005}, "electrons_in_r²SCAN": {"net_spin_μB": 0, "least_gap_within_one_spin_at_the_k_point_eV": 0.63, "energies_of_other_net_spins_above_it_unrelaxed_with_64_sites_and_one_k_point_eV": {"2 μB": 0.85}}, "top_of_the_host's_phonon_bands_in_r²SCAN": "519 cm⁻¹, from the force constants of a perfect cell of 216 sites.", "local_modes": [{"r²SCAN_wavenumber_cm⁻¹": 2196, "degeneracy": 1, "lies": "323% above the host's phonon bands", "motion": "It mainly stretches Si#2–H#1.", "shares_of_its_kinetic_energy": {"H#1": 0.97, "Si#2": 0.03}, "moves_for_a_longest_of_1": {"H#1": "0.58 0.58 -0.58"}, "changes_of_bonds_with_those_moves": {"H#1–Si#2": 1.03}, "direction_of_H#1's_move": "0° from a ⟨111⟩ direction", "isotopes_in_r²SCAN": [{"change": "D in place of H at H#1", "wavenumber_cm⁻¹": 1578, "shift_cm⁻¹": -617.8, "ratio_of_H's_to_D's": 1.392}, {"change": "³⁰Si in place of ²⁸Si at Si#2", "wavenumber_cm⁻¹": 2193, "shift_cm⁻¹": -2.3}], "anharmonic_in_r²SCAN": {"fundamental_cm⁻¹": 2111, "change_from_the_harmonic_%": -3.9, "first_overtone_cm⁻¹": 4133, "fundamental_with_D_cm⁻¹": 1535, "ratio_of_H's_to_D's": 1.376, "change_in_Si#2–H#1_in_Å_and_energy_in_eV": ["-0.320 1.505", "-0.160 0.286", "0.000 0.000", "0.160 0.173", "0.320 0.544", "0.480 0.966"]}, "by_method_with_64_sites_and_one_k_point_cm⁻¹": {"r²SCAN": 2153, "HSE06": 2155, "PBEsol": 2017, "RPBE": 2090}, "methods'_range_as_%_of_their_mean": 6.6}, {"r²SCAN_wavenumber_cm⁻¹": 613, "degeneracy": 2, "split_in_this_cell_into_cm⁻¹": [614, 612], "lies": "18% above the host's phonon bands", "motion": "H#1 moves across its bond to Si#2: a bend, or wag.", "shares_of_its_kinetic_energy": {"H#1": 0.8, "Si#2": 0.09}, "isotopes_in_r²SCAN": [{"change": "D in place of H at H#1", "no_value": "It then mixes with other modes, or no longer counts as local."}], "by_method_with_64_sites_and_one_k_point_cm⁻¹": {"r²SCAN": 612, "HSE06": 615, "PBEsol": 569, "RPBE": 597}, "methods'_range_as_%_of_their_mean": 7.8}], "light_atoms_in_r²SCAN": [{"atom": "H#1", "neighbours_Å": {"Si#2": 1.48}, "principal_axes": [{"axis": "-0.58 -0.58 0.58", "force_constant_eV/Å²": 17.3, "own_wavenumber_cm⁻¹": 2161, "quartiles_cm⁻¹": [2200, 2200, 2200]}, {"axis": "0.49 0.32 0.81", "force_constant_eV/Å²": 1.24, "own_wavenumber_cm⁻¹": 579, "quartiles_cm⁻¹": [610, 610, 610]}, {"axis": "-0.65 0.75 0.09", "force_constant_eV/Å²": 1.24, "own_wavenumber_cm⁻¹": 578, "quartiles_cm⁻¹": [610, 610, 610]}], "harmonic_zero_point_energy_saved_by_D_meV": 59}], "bonds_by_method_with_64_sites_and_one_k_point_Å": {"H#1–Si#2": {"r²SCAN": 1.487, "HSE06": 1.489, "PBEsol": 1.514, "RPBE": 1.499}}, "host_crystal": {"primitive_cell_Å": ["0.0000 2.7221 -2.7221", "-2.7221 -2.7221 0.0000", "0.0000 2.7221 2.7221"], "supercell_matrices": {"216 sites": [[-3, -6, -3], [-3, 0, 3], [-3, 0, -3]], "64 sites": [[-2, -4, -2], [-2, 0, 2], [-2, 0, -2]]}}, "run_times": ["r²SCAN relaxation, force constants and local modes, in VASP, in the main cell (216 atoms): 4,334 s on 32 vCPUs (Intel Xeon).", "r²SCAN relaxation and displacements, in VASP, in the small cell (64 atoms): 228 s on 16 vCPUs (AMD EPYC).", "HSE06 relaxation and displacements, in VASP, in the small cell (64 atoms): 363 s on 16 vCPUs (AMD EPYC).", "PBEsol relaxation and displacements, in VASP, in the small cell (64 atoms): 91 s on 16 vCPUs (AMD EPYC).", "RPBE relaxation and displacements, in VASP, in the small cell (64 atoms): 96 s on 16 vCPUs (AMD EPYC).", "r²SCAN single point at another spin, in VASP, in the small cell (64 atoms): 40 s on 16 vCPUs (AMD EPYC)."]}